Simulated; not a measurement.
{"property": "nucleation of a metal on a surface: a small cluster, flat against heaped", "metal": "Rh", "atoms": 5, "substrate": "Cu(100)", "series": ["Rh clusters on Cu(100), by the number of atoms", "Clusters of 5 atoms on Cu(100), by the metal", "Clusters of 5 Rh atoms, by the substrate"], "slab": "The slab was cut from the bulk crystal, and its lowest 32 atoms are held. Its cell has 80 atoms.", "method": "Plane-wave PAW DFT, with a dipole correction, a 3×3 k-mesh and 0.15 eV of Gaussian smearing, from which the energies are extrapolated to none. r²SCAN+rVV10 (cutoff 450 eV) chose the structures. RPBE (420 eV) and PBEsol (420 eV) relaxed those again wherever they give a value, with no wider search. Each of these has its own lattice constant. In the DFT code each final energy had a search for lower electronic states with collinear spins, which doesn't try every magnetic order. There is no spin–orbit, zero-point or thermal term, and no vibrations were calculated. The free atom is in each method's lowest state, which needn't be the real atom's.", "search": "The learned potentials PET-MAD-S v1.6.0 and PET-OMat-S v1.0.0 (with D3) relaxed 200 random, grown and altered starts, and any that split or came within 4.3 Å of its periodic image was dropped. r²SCAN+rVV10 at 450 eV on a 2×2 k-mesh shifted off Γ began to relax 12 of their low structures, and went on with 2, of which 2 had the full settings. A potential also chose some of the relaxations' steps, but every structure here ends on DFT's own forces (at most 0.06 eV/Å, or 0.08 in the other relaxed methods).", "definitions": "A cluster is heaped if an atom sits on top of others, or stands over 1.2 Å above one and clearly further from the slab, so an upright one counts. Any other is called flat, and can be tilted, puckered or even three-dimensional. Either may be a saddle. One under which a bond of the slab has parted counts apart, as reacted. Reactions, alloying and defects weren't searched for. But for their difference, the energies are of the lower of flat and heaped, and a positive binding is a gain.", "known_errors": "This method missed our own marks against measurements. In r²SCAN+rVV10, dimers' binding on metals had a median error of 47% (0.09 eV; always guessing the measured median gives 34%), too strong in 6 of 14, with the right sign in 10 of 11 changes over 0.1 eV. Lone atoms' binding, nearly all on metals, had a median error of 26% (0.53 eV; always guessing the measured median gives 15%), too strong in 21 of 26, with the right sign in 48 of 62 changes over 0.1 eV. Whether the flat cluster of six is the lower gave the observed wetting in 50 of 59 pairs, and wrongly said 'wets' in 9 and 'does not wet' in 0, while guessing that metals alone are wetted gets 50. No nitride, silica or passivated face was among these. A search of twice the effort from another seed, on 25 random pairs of this sort, ended over 0.1 eV lower for 8 of 129 structures and as much higher for 1 (by at most 1.2 eV, or 11% of that one's binding against free atoms). It found 6 forms that the first hadn't, and missed 3. With a denser mesh (and a metal one layer thicker) or a wider sheet, the binding per atom of 12 clusters of four against free atoms moved by at most 0.09 eV (2%). Heaped less flat moved by at most 0.11 eV (10% of its mean size), but for one case whose new search missed the lowest heap, by 2.0 eV.", "doubts": ["Some of these results are doubtful; see the notes after them."], "energies_eV": {"heaped less flat, for the whole cluster (positive if flat is lower)": {"r²SCAN+rVV10": 0.54, "RPBE": 0.3, "PBEsol": 0.56}, "binding per atom, against lone adatoms": {"r²SCAN+rVV10": 0.69, "RPBE": 0.55, "PBEsol": 0.69}, "binding of the last atom, against a lone adatom": {"r²SCAN+rVV10": 0.7, "RPBE": 0.57, "PBEsol": 0.78}, "energy per atom over the bulk metal": {"r²SCAN+rVV10": 1.0, "RPBE": 0.89, "PBEsol": 1.12}, "binding per atom, against free atoms": {"r²SCAN+rVV10": 4.79, "RPBE": 4.09, "PBEsol": 5.56}, "binding against two clusters, of 3 and 2 atoms": {"r²SCAN+rVV10": 1.19, "RPBE": 0.95, "PBEsol": 1.24}}, "agreement_on_the_sign": {"heaped less flat, for the whole cluster (positive if flat is lower)": "all 3 methods agree", "binding per atom, against lone adatoms": "all 3 methods agree"}, "structures_in_r²SCAN+rVV10": {"surface_cell_ang": [[10.07, 0.0], [0.0, 10.07]], "flat": {"shape": "planar", "raised_atoms": 0, "distances_between_neighbours_ang": [2.47, 2.48, 2.48, 2.49, 2.49], "each_atom's_nearest_in_the_slab_ang": ["Cu 2.49, Cu 2.49, Cu 2.50, Cu 2.51", "Cu 2.51, Cu 2.51, Cu 2.53, Cu 2.54", "Cu 2.54, Cu 2.54, Cu 2.55, Cu 2.58", "Cu 2.52, Cu 2.53, Cu 2.53, Cu 2.57", "Cu 2.51, Cu 2.53, Cu 2.55, Cu 2.59"], "heights_over_the_clean_slab's_highest_atom_but_H_ang": [1.75, 1.71, 1.82, 1.8, 1.78], "largest_move_of_a_slab_atom_but_H_ang": 0.1, "bader_charge_e": -0.82, "atoms'_Hirshfeld_moments_muB": [0.6, 0.8, 0.9, 1.0, 1.0], "moment_of_the_cell_muB": 4.5, "work_function_eV": 4.56, "binding_within_the_cluster_lifted_off_and_frozen_eV": 10.63, "binding_of_that_frozen_cluster_to_the_slab_eV": 13.31, "distance_to_its_periodic_image_ang": 5.1, "atoms_from_its_middle_ang": ["Rh -2.97 1.01 -0.02", "Rh -0.50 0.98 -0.06", "Rh 1.97 1.00 0.05", "Rh 2.00 -1.49 0.03", "Rh -0.50 -1.50 0.01"], "nearest_slab_atoms_ang": ["Cu -4.28 -0.26 -1.72", "Cu -4.28 2.31 -1.69", "Cu -1.76 2.37 -1.73", "Cu -1.80 -0.29 -1.82", "Cu -1.76 -2.79 -1.74", "Cu 0.78 2.35 -1.74", "Cu 3.30 -2.77 -1.71", "Cu 0.77 -2.83 -1.74", "Cu 3.34 -0.24 -1.71", "Cu 3.29 2.29 -1.69", "Cu 0.78 -0.26 -1.87"]}, "heaped": {"shape": "three-dimensional", "raised_atoms": 1, "distances_between_neighbours_ang": [2.54, 2.54, 2.54, 2.54, 2.55, 2.55, 2.55, 2.55], "each_atom's_nearest_in_the_slab_ang": ["Cu 2.50, Cu 2.52, Cu 2.52, Cu 2.55", "Cu 2.51, Cu 2.52, Cu 2.52, Cu 2.55", "Cu 2.50, Cu 2.52, Cu 2.52, Cu 2.55", "Cu 2.51, Cu 2.52, Cu 2.52, Cu 2.55", "Cu 3.61"], "heights_over_the_clean_slab's_highest_atom_but_H_ang": [1.75, 1.75, 1.75, 1.75, 3.56], "largest_move_of_a_slab_atom_but_H_ang": 0.1, "bader_charge_e": -0.54, "atoms'_Hirshfeld_moments_muB": [1.1, 1.1, 1.1, 1.1, 1.3], "moment_of_the_cell_muB": 5.8, "work_function_eV": 4.35, "binding_within_the_cluster_lifted_off_and_frozen_eV": 12.63, "binding_of_that_frozen_cluster_to_the_slab_eV": 10.77, "distance_to_its_periodic_image_ang": 7.5, "atoms_from_its_middle_ang": ["Rh 1.27 1.27 -0.36", "Rh 1.27 -1.27 -0.36", "Rh -1.27 1.27 -0.36", "Rh -1.27 -1.27 -0.36", "Rh 0.00 0.00 1.45"], "nearest_slab_atoms_ang": ["Cu -2.56 2.56 -2.08", "Cu 2.56 2.56 -2.08", "Cu 2.56 -2.56 -2.08", "Cu -2.56 -2.56 -2.08", "Cu 2.61 0.00 -2.08", "Cu -2.61 0.00 -2.08", "Cu 0.00 2.61 -2.08", "Cu 0.00 -2.61 -2.08", "Cu 0.00 0.00 -2.17"]}}, "lone_adatom": {"binding_against_the_free_atom_eV": {"r²SCAN+rVV10": 4.1, "RPBE": 3.55, "PBEsol": 4.86}, "in_r²SCAN+rVV10": {"each_atom's_nearest_in_the_slab_ang": ["Cu 2.40, Cu 2.40, Cu 2.40, Cu 2.40"], "heights_over_the_clean_slab's_highest_atom_but_H_ang": [1.56], "largest_move_of_a_slab_atom_but_H_ang": 0.09, "bader_charge_e": -0.3, "atoms'_Hirshfeld_moments_muB": [0.0], "moment_of_the_cell_muB": 0.0, "work_function_eV": 4.45}}, "free_atom's_unpaired_electrons": {"r²SCAN+rVV10": 3.0, "RPBE": 3.0, "PBEsol": 3.0}, "bulk_metal_cohesive_energy_eV": {"r²SCAN+rVV10": 5.79, "RPBE": 4.99, "PBEsol": 6.68}, "clean_slab_in_r²SCAN+rVV10": {"work_function_eV": 4.6}, "other_runs": "Those of the lone adatom, the clean slab and the other references are in this pair's record of two atoms, and each smaller cluster's in its own.", "notes_on_the_results": {"doubts": ["With 4 Rh a learned potential gave a lower structure that came too near its periodic image, such as an endless chain, so a larger cell may hold a lower and longer shape.", "The program questioned the state or energy of the flat cluster in r²SCAN+rVV10 (unconfirmed_state)."]}, "run_times": ["search for a cluster's structures on the learned potential PET-MAD-S v1.6.0 (85 atoms): 628 s on 8 vCPUs (AMD EPYC).", "search for a cluster's structures on the learned potential PET-OMat-S v1.0.0 (85 atoms): 252 s on 8 vCPUs (AMD EPYC).", "r²SCAN+rVV10 points of a first look at a cluster (first steps chosen on PET-MAD-S v1.6.0, corrected to them), in the DFT code, 7 runs (85 atoms): 238 to 599 s each on 8 vCPUs (AMD EPYC, Intel Xeon).", "r²SCAN+rVV10 points of a first look at a cluster (first steps chosen on PET-OMat-S v1.0.0, corrected to them), in the DFT code, 5 runs (85 atoms): 261 to 443 s each on 8 vCPUs (AMD EPYC, Intel Xeon).", "r²SCAN+rVV10 points that relax a cluster, with the search for lower states (first steps chosen on PET-MAD-S v1.6.0, corrected to them), in the DFT code, 2 runs (85 atoms): 936 to 1,765 s each on 16 vCPUs (AMD EPYC, Intel Xeon).", "RPBE points that relax a cluster, with the search for lower states (first steps chosen on PET-MAD-S v1.6.0, corrected to them), in the DFT code, 2 runs (85 atoms): 925 to 1,140 s each on 16 vCPUs (AMD EPYC, Intel Xeon).", "PBEsol points that relax a cluster, with the search for lower states (first steps chosen on PET-MAD-S v1.6.0, corrected to them), in the DFT code, 2 runs (85 atoms): 468 to 540 s each on 16 vCPUs (AMD EPYC).", "r²SCAN+rVV10 single points of a cluster lifted off its slab, with the search for lower states, in the DFT code, 2 runs (5 atoms): 205 to 354 s each on 8 vCPUs (AMD EPYC)."]}